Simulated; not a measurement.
{"reaction": "MoO2Br2 + Al(CH3)3 → MoO2(CH3)Br + Al(CH3)2Br", "what": "Exchange of ligands in the gas: Br on Mo changes places with CH3 on the Al of Al(CH3)3.", "about": "One reaction of two uncharged molecules in the gas. The first is a precursor for atomic layer or chemical vapour deposition, a fragment of one or the product of its earlier exchanges, and the other a co-reactant, etchant, by-product or radical that it may meet. Such reactions run where doses overlap, and are only analogues of those on a surface. The reaction was listed by rule, so the same pair may react faster in another way, and its molecules may never have been made. Each is taken as a monomer, though some, such as BH3 and many of Al's, dimerise. Formulas show which atoms are joined, and no multiple bonds.", "method": {"program": "PySCF 2.15.1, in Gaussian basis sets with density fitting. Elements beyond Kr have scalar-relativistic core potentials, and lighter ones no relativity.", "search": "The learned potential OrbMol-v2 searched each molecule's shapes, conformers and spins. It sought the path from random guesses with the bonds half made, and by drawing the free molecules together, and followed each saddle down on both sides. Isomers of one complex are taken to interconvert freely.", "structures": "The lowest few forms of each molecule and the lowest path's saddles were relaxed in ωB97X-D3(BJ), in def2-TZVP with def2-SVP on C and H. So were that path's intermediates, and the reactants' complex and the deepest one where the potential binds them by over 34 kJ/mol, in one whole spin. That functional also gave the harmonic vibrations (by finite differences), the dipoles, the Mayer bond orders and the Hirshfeld charges, whose free atoms are spherical, spin-restricted Hartree–Fock ones.", "energies": "Single points on those structures in def2-TZVPD, with no counterpoise correction. ωB97M-V is the main method, and each molecule has the spin that is lowest in it. Open shells are unrestricted, and so is a singlet saddle, pair's complex or molecule with a partly filled d shell, where ωB97X-D3(BJ) finds that lower. Those states were tested for stability only in that functional, from which the others start. The d⁰ molecules of Cr, Ru and Os were tested too, unless a doubt says otherwise, but are taken as open shells only where all four functionals prefer that by 8 kJ/mol or more, since exact exchange favours it. Other singlet molecules are restricted and untested. r²SCAN has no exact exchange, and usually puts barriers too low. Spin–orbit coupling is left out, but for the levels of free O, OH and halogen atoms, which are from separate first-order PBE0 runs in our DFT code.", "CCSD(T)": "On restricted Hartree–Fock orbitals with a frozen core, in def2-TZVPP, plus MP2's change on going to def2-QZVPP. It isn't extrapolated to a complete basis. Transition metals' outer s and p shells, and the d shells of Ga to Br and In to I, are correlated in these valence bases with no counterpoise correction, which overbinds their saddles and complexes (by up to 26 kJ/mol, or 39%, in a few tests in MP2).", "thermal_terms": "Ideal gases at 1 bar, of rigid rotors with unscaled harmonic vibrations, each in one conformer. The entropy of modes under about 100 cm⁻¹ is damped by Grimme's formula. All the methods share these terms.", "rates": "Transition-state theory from the free reactants over each saddle, with Eckart's tunnelling. That is in series with their meeting, as hard spheres 5 Å across, and with the products' parting, by detailed balance with such a meeting (or for a single product, with its falling apart at kT/h). They're forward rates, in the limit of high pressure, with any complex in a steady state. An error of 10 kJ/mol changes one eightfold at 300 °C. The shared entropies' error can be tenfold too, and isn't in the spread."}, "known_errors": ["Against measurements on small molecules, ωB97M-V missed three of our five marks. Its reaction enthalpies are off by 7 kJ/mol on average (8%) in 27 cases with no transition metal, which passed, and by 20 (24%) in 14 with one, which missed. Its 16 rates of abstraction are off threefold on average, which passed. Its 12 other rates are off twentyfold, and their changes between like cases by 106%, which missed. The worst are its only two of transition metals: Ti(NMe2)4 with NH3 is ten million times too slow, for no known reason, and Fe(CO)4 with H2, which changes spin, 20,000 times too fast. Its 20 activation energies are off by 7 kJ/mol (42%), which missed. In that order CCSD(T), which lacks that Ti case, is off by 6%, 16%, elevenfold, eightfold and 21%. Four more cases have no calculated rate. Nearly all the rates are of silanes and germanes, and none is of Mo, W, Ru, Rh or Ir, nor of an exchange between centres, a silylation, an addition to an oxo or a transfer of O.", "In 47 random cases with a rate, most of them small, a separate search from other random starts gave one over ten times higher in 1 (2%), by 300,000 times, and over ten times lower in 2.", "DFT refines only the potential's lowest saddle for a stage, unless that fails. "], "molecules": {"MoO2Br2": {"spin": "singlet", "reacting_bonds": ["Mo–Br 2.38 Å, order 1.03"], "charges_e": ["Mo +0.83"], "dipole_D": 1.25, "symmetry_number": 2}, "Al(CH3)3": {"spin": "singlet", "reacting_bonds": ["Al–C 1.96 Å, order 1.05"], "dipole_D": 0.01, "symmetry_number": 6}, "MoO2(CH3)Br": {"spin": "singlet", "reacting_bonds": ["Mo–C 2.09 Å, order 1.07"], "charges_e": ["Mo +0.86"], "dipole_D": 2.48, "symmetry_number": 1}, "Al(CH3)2Br": {"spin": "singlet", "reacting_bonds": ["Al–Br 2.27 Å, order 1.12"], "charges_e": ["Al +0.55"], "dipole_D": 2.3, "symmetry_number": 2}}, "reaction_enthalpy_at_298_K_kJ_mol": {"ωB97M-V": -50.5, "PW6B95-D3(BJ)": -43.5, "PBE0-D3(BJ)": -45.2, "r²SCAN-D4": -41.4, "CCSD(T)": -43.7, "range": "9.1 kJ/mol, 20% of their mean size", "signs": "agree"}, "of_which_zero_point_kJ_mol": 2.2, "reaction_entropy_at_298_K_J_mol_K": 11.9, "ωB97M-V_reaction_free_energy_at_1_bar_kJ_mol": {"100 °C": -55.3, "200 °C": -57.0, "300 °C": -58.8, "400 °C": -60.7}, "paths": [{"whole_spin": "singlet", "tries": 176, "path": "The lowest found. A lower one may exist.", "stages": [{"imaginary_mode_cm-1": "98i", "enthalpy_over_the_free_reactants_at_298_K_kJ_mol": {"ωB97M-V": -33.2, "PW6B95-D3(BJ)": -43.8, "PBE0-D3(BJ)": -39.8, "r²SCAN-D4": -45.8, "range": "12.6 kJ/mol, 31% of their mean size", "signs": "agree"}, "of_which_zero_point_kJ_mol": 5.6, "entropy_at_298_K_J_mol_K": -186.8, "parting": ["Mo–Br 2.37 Å, order 1.11", "Al–C 2.00 Å, order 0.90"], "forming": ["Mo–C 3.12 Å, order 0.18", "Al–Br 4.41 Å, order 0.00"], "other_bonds_between_the_two": ["O–Al 2.02 Å, order 0.35"], "charge_on_the_first_reactants_atoms_e": 0.2, "structure_Å": "Mo 0.00 0.00 0.00; Br 1.16 2.05 -0.19; Br -0.85 -0.35 -2.19; O 1.12 -1.12 0.45; O -1.14 0.19 1.24; Al -1.93 -1.55 1.91; C -0.72 -1.97 3.40; H -0.83 -1.25 4.23; H -0.94 -2.97 3.82; H 0.34 -1.97 3.10; C -3.80 -1.03 2.20; H -4.26 -0.61 1.29; H -3.90 -0.29 3.01; H -4.41 -1.91 2.49; C -1.67 -2.63 0.25; H -0.69 -2.85 -0.20; H -2.01 -3.60 0.66; H -2.37 -2.38 -0.56"}], "lowest_complexes_found": [{"what": "the products' complex", "enthalpy_over_the_free_reactants_at_298_K_kJ_mol": {"ωB97M-V": -142.5, "PW6B95-D3(BJ)": -143.2, "PBE0-D3(BJ)": -140.2, "r²SCAN-D4": -135.7, "range": "7.5 kJ/mol, 5% of their mean size", "signs": "agree"}, "entropy_at_298_K_J_mol_K": -177.5, "parting": ["Mo–Br 2.84 Å, order 0.52", "Al–C 4.09 Å, order 0.00"], "forming": ["Mo–C 2.09 Å, order 1.14", "Al–Br 2.43 Å, order 0.58"], "other_bonds_between_the_two": ["O–Al 1.89 Å, order 0.57"], "charge_on_the_first_reactants_atoms_e": -0.02}, {"what": "the reactants' complex", "enthalpy_over_the_free_reactants_at_298_K_kJ_mol": {"ωB97M-V": -41.3, "PW6B95-D3(BJ)": -48.2, "PBE0-D3(BJ)": -45.5, "r²SCAN-D4": -50.7, "range": "9.4 kJ/mol, 20% of their mean size", "signs": "agree"}, "entropy_at_298_K_J_mol_K": -162.9, "parting": ["Mo–Br 2.36 Å, order 1.11", "Al–C 1.98 Å, order 1.00"], "forming": ["Mo–C 3.55 Å, order 0.05", "Al–Br 4.72 Å, order 0.00"], "other_bonds_between_the_two": ["O–Al 2.08 Å, order 0.29"], "charge_on_the_first_reactants_atoms_e": 0.24}]}], "rates": {"°C": [100, 200, 300, 400], "log10_rate_constant_cm3_per_molecule_and_s": {"ωB97M-V": [-11.5, -12.3, -12.8, -13.1], "PW6B95-D3(BJ)": [-10.2, -11.2, -11.9, -12.3], "PBE0-D3(BJ)": [-10.7, -11.6, -12.2, -12.6], "r²SCAN-D4": [-10.0, -11.0, -11.7, -12.2], "range": [1.5, 1.3, 1.1, 0.9]}, "ωB97M-V_log10_chance_per_collision": [-2.0, -2.9, -3.4, -3.7], "ωB97M-V_limited_at_300_°C_by": "a saddle", "ωB97M-V_tunnelling_factor_at_the_highest_saddle": [1.0, 1.0, 1.0, 1.0]}, "doubts": ["Some of these results are doubtful; see the notes after them."], "notes_on_the_results": {"doubts": ["Its highest saddle lies below the free reactants in electronic energy, where transition-state theory overstates the rate. No barrier was sought on the way into the complex before it."]}, "run_times": ["search over shapes, conformers and spins, with the learned potential OrbMol-v2, 4 runs (5 to 13 atoms): 17 to 26 s each on 4 vCPUs (AMD EPYC, Intel Xeon).", "ωB97X-D3(BJ) relaxations and vibrations, and single points in four functionals, in PySCF, 2 runs (5 to 8 atoms): 280 to 326 s each on 8 vCPUs (AMD EPYC).", "ωB97X-D3(BJ) relaxations and vibrations, and single points in four functionals, in PySCF, 2 runs (10 to 13 atoms): 243 to 320 s each on 4 vCPUs (AMD EPYC).", "search for a reaction's path, with the learned potential OrbMol-v2, 2 runs (18 atoms): 654 to 734 s each on 16 vCPUs (AMD EPYC).", "ωB97X-D3(BJ) saddle search and vibrations, and single points in four functionals, in PySCF (18 atoms): 1,902 s on 16 vCPUs (AMD EPYC).", "ωB97X-D3(BJ) relaxation of a complex, its vibrations, and single points in four functionals, in PySCF, 2 runs (18 atoms): 1,642 to 2,448 s each on 16 vCPUs (AMD EPYC).", "CCSD(T) in a triple-zeta basis, and MP2 in that and a quadruple-zeta one, in PySCF, 3 runs (5 to 13 atoms): 348 to 796 s each on 8 vCPUs (AMD EPYC).", "CCSD(T) in a triple-zeta basis, and MP2 in that and a quadruple-zeta one, in PySCF (8 atoms): 726 s on 16 vCPUs (AMD EPYC)."]}